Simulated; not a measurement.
{"material": "Fd-3m ZrMo₂(100) on I-42d MgSiAs₂(101)", "family": "metals on semiconductors and insulators", "design": {"substrate": "MgSiAs2", "film": "ZrMo2", "fit": 1}, "method": "One abrupt interface between two stoichiometric slabs in vacuum, at 0 K, with the film strained to the substrate. Indices are on the axes of each space group's standard setting. Each crystal was relaxed beforehand in r²SCAN+rVV10 in VASP. The learned potential PET-MAD ranked its faces and endings, and with D3 chose the arrangement, and but for magnetic metals and some other magnets set the film's thinning and inner displacements and each slab's far face, which DFT holds as they are. r²SCAN+rVV10 in our DFT code (PAW, 480 eV, dipole correction) relaxed up to 6 Å on each side of the interface, and the same atoms of each slab alone, for up to three pairs of endings. The values are those of the pair with the highest work of separation less the cost of its two cuts, which is the potential's less what the bare slabs gain in DFT. Band edges are those of the unstrained bulk crystals in HSE06, plus any spin–orbit shift from r²SCAN in VASP, lined up by the atoms' potentials in each slab's middle, and followed to the interface along any field there.", "check_against_measurements": {"summary": "The barriers were compared with published measurements on 249 pairs, whatever face was measured and with a pair's two barriers related by its measured gap, and were 0.45 eV off for electrons and 0.53 for holes (root mean square), with the largest misses on wide gaps. Their differences between two substrates under one metal beat predicting none, though for electrons only narrowly without the gaps of over 5 eV, but those between two metals on one substrate didn't: they were 0.44 eV off against 0.38, though 70% of those measured at 0.2 eV or more had the right sign. The works were compared with those of 62 pairs, mostly from liquid drops on ceramics or glass and then raised by 28% (the median by which the solid metals' calculated surface energies exceed their liquids' measured surface tensions), and were 0.76 J/m² too high on average, most of all on nitrides, SiC and diamond, and their differences were worse than predicting none (1.04 against 0.54 J/m²). The dipole is unchecked. Where two metals' barriers were calculated to differ by 0.65 eV or more, the measured difference was typically a third of that, so a ranking of metals is the calculation's, and may not hold in real contacts. The 25 electron barriers that were calculated at 0.6 eV or less, with 1.5 eV or more for holes, were 0.5 eV too low on average. About a fifth of the library was added after this comparison: most of its magnets, ordered alloys and semimetals, every crystal of over 24 atoms, and those with Pr, Nd or a noble gas. Eleven electron barriers with those metals, seven of them Cr's, were then 0.77 eV off, or 0.43 without Cr on BN, which was 2.2 eV too low. Three more were stopped unfinished.", "properties": {"electron barrier": {"bar": "missed, with an error in a change of substrate of 0.63 eV, against a bar of 0.40 and 1.31 for predicting no change", "least_change_taken_as_resolved": "0.65 eV"}, "hole barrier": {"bar": "missed, with an error in a change of substrate of 0.80 eV, against a bar of 0.40 and 1.71 for predicting no change", "least_change_taken_as_resolved": "0.8 eV"}}, "failed": {"a barrier's change between two metals on one substrate": "an error of 0.44 eV, against a bar of 0.40 and 0.38 for predicting no change", "work of separation": "an error in a change of 1.04 J/m², against a bar of 0.45 and 0.54 for predicting no change"}}, "known_limit": "Against measurements of liquid metals on crystals with a gap, this method's works of separation did worse than predicting no change. They are those of ideal, clean faces, and can be many times the measured ones, above all on diamond, SiC and nitrides. Our DFT code often warns that a k-mesh, which is shifted off Γ, lacks the crystal's symmetry. For 107 bulk crystals with that warning, the HSE06 gaps were within 0.1 eV of VASP's. Its effect on the slabs is untested.", "warnings": ["Nothing tests how far the two crystals would react in time, or whether this interface could be grown. Other faces, endings or oxygen contents can give very different values."], "caution": "Some of these results are doubtful; see the notes after them.", "substrate": {"formula": "MgSiAs2", "space_group": "I-42d", "lattice_lengths_A": [5.901, 5.901, 10.67], "face": "(101)", "cells_in_the_ending": 2, "outer_planes_before_relaxing": "As, Mg₂ at 0.6 Å, As₂ at 1.5 Å, Si₂ at 1.9 Å", "on_the_relaxed_bare_face": "each element's outermost atom lies at a depth of 0.0 Å for As, 0.7 Å for Mg and 1.6 Å for Si", "hse06_gap_eV": 1.76, "r2scan_rvv10_gap_without_spin_orbit_coupling_eV": 1.47, "spin_orbit_coupling_included": true, "bare_ionisation_energy_eV": 4.95, "bare_electron_affinity_eV": 3.19}, "film": {"formula": "ZrMo2", "space_group": "Fd-3m", "lattice_lengths_A": [7.587, 7.587, 7.587], "face": "(100)", "cells_in_the_ending": 1, "outer_planes_before_relaxing": "Zr, Mo₂ at 0.9 Å, Zr at 1.9 Å, Mo₂ at 2.8 Å", "on_the_relaxed_bare_face": "each element's outermost atom lies at a depth of 0.0 Å for Zr and 0.8 Å for Mo", "note": "The lattice lengths are the unstrained crystal's, and the bare levels the strained film's.", "bare_work_function_eV": 3.5}, "fit": "5 cells of ZrMo₂(100) on 4 of MgSiAs₂(101), with [031] along [010], in 143.9 Å² and 265 atoms; the film is strained by +1.6% and −1.6% in the plane and +0.0% along its normal", "values": {"electron_barrier_eV": 0.63, "hole_barrier_eV": 1.12, "work_of_separation_J_per_m2": 3.29, "shortest_distance_across_A": 2.49, "interface_dipole_eV": -0.33}, "standard_errors": {"work_of_separation_J_per_m2": 0.01, "electron_barrier_eV": 0.04, "hole_barrier_eV": 0.04, "interface_dipole_eV": 0.2, "shortest_distance_across_A": 0.05}, "definitions": {"electron_barrier_eV": "The substrate's conduction edge less the Fermi level.", "hole_barrier_eV": "The Fermi level less the substrate's valence edge.", "work_of_separation_J_per_m2": "The energy to part the interface into two relaxed slabs, with the film still strained.", "shortest_distance_across_A": "The shortest distance between an atom of the substrate and one of the film.", "interface_dipole_eV": "How far joining raises the film's levels against the substrate's, from where a common vacuum level puts them.", "standard_errors": "Rough allowances for tied endings, a field in a slab, charge in r²SCAN's bands or a semimetal's gap on the k-mesh. They aren't statistical, and leave out the method's own error."}, "search": ["the learned potential PET-MAD, with D3's dispersion, relaxed 64 placings of 4 pairs of endings, and has a work of separation of 3.26 J/m² for this one", "MgSiAs₂(101) is made neutral by a partly filled outer plane, and ends, before relaxing and in 2 cells of its face, in As, Mg₂ at 0.6 Å, As₂ at 1.5 Å, Si₂ at 1.9 Å", "ZrMo₂ ends, before relaxing and in one cell of its face, in Zr, Mo₂ at 0.9 Å, Zr at 1.9 Å, Mo₂ at 2.8 Å"], "other_endings": ["in the same DFT with ZrMo₂ ending in Mo₂, Zr at 0.9 Å, Mo₂ at 1.9 Å, Zr at 2.8 Å, which ranks 0.03 J/m² behind: electron barrier 0.56 eV, hole barrier 1.20 eV, dipole +0.08 eV and work of separation 3.26 J/m², with a bare work function of 3.83 eV for ZrMo₂ and Mo–Si nearest across (its joined cell's furthest atom, of Mg, moved 2.32 Å; less sure, for a rearranged joined cell and the start of a reaction or of mixing)", "in the same DFT with MgSiAs₂ ending in Mg, As at 0.6 Å, Mg at 1.3 Å, As₂ at 2.1 Å and ZrMo₂ ending in Mo₂, Zr at 0.9 Å, Mo₂ at 1.9 Å, Zr at 2.8 Å, which ranks 0.32 J/m² behind: electron barrier 0.71 eV, hole barrier 1.05 eV, dipole −0.38 eV and work of separation 2.93 J/m², with a bare ionisation energy of 5.25 eV for MgSiAs₂, a bare work function of 3.83 eV for ZrMo₂ and Mo–Si nearest across (its joined cell's furthest atom, of Mg, moved 2.72 Å; less sure, for a rearranged joined cell and the start of a reaction or of mixing)", "another pair of endings ties with the first, in this ranking or in the potential's alone, so its values could have come first"], "bonding": "shortest distance across 2.49 Å (Mo–Si, the film's atom first); contacts within 1.17 times their covalent radii and 0.7 Å of both atoms' shortest: Mo–Si 4.2 per nm² at 2.49–2.57 Å, Mo–As 8.3 per nm² at 2.50–2.80 Å, Zr–As 12.5 per nm² at 2.66–3.36 Å, Zr–Si 6.3 per nm² at 2.70–3.04 Å, Mo–Mg 4.9 per nm² at 2.75–3.01 Å, Zr–Mg 4.2 per nm² at 3.14–3.46 Å", "structure": {"cell_A": [[11.802, 0.0, 0.0], [0.0, 12.193, 0.0], [0.0, 0.0, 51.2]], "symbols": "As Mg Mg As As Si Si As As Si Si As As Mg Mg As As Mg Mg As As Si Si As As Si Si As As Mg Mg As As Mg Mg As As Si Si As As Si Si As As Mg Mg As As Mg Mg As As Si Si As As Si Si As As Mg Mg As As Mg Mg As As Si Si As As Si Si As As Mg Mg As As Mg Mg As As Si Si As As Si Si As As Mg Mg As As Mg Mg As As Si Si As As Si Si As As Mg Mg As As Mg Mg As As Si Si As As Si Si As As Mg Mg As As Mg Mg As As Si Si As As Si Si As As Mg Mg As As Mg Mg As As Si Si As As Si Si As As Mg Mg As Mo Mo Zr Mo Mo Zr Mo Mo Zr Mo Mo Zr Mo Mo Zr Mo Mo Zr Mo Mo Zr Mo Mo Zr Mo Mo Zr Mo Mo Zr Mo Mo Zr Mo Mo Zr Mo Mo Zr Mo Mo Zr Mo Mo Zr Mo Mo Zr Mo Mo Zr Mo Mo Zr Mo Mo Zr Mo Mo Zr Mo Mo Zr Mo Mo Zr Mo Mo Zr Mo Mo Zr Mo Mo Zr Mo Mo Zr Mo Mo Zr Mo Mo Zr Mo Mo Zr Mo Mo Zr Mo Mo Zr Mo Mo Zr Mo Mo Zr Mo Mo Zr Mo Mo Zr", "substrate_atoms": 160, "positions_from_the_learned_potential_A": [[3.88, 5.14, 6.84], [3.27, 7.62, 7.66], [0.9, 1.24, 7.92], [4.47, 9.98, 7.83], [1.82, 3.89, 7.96], [2.84, 11.67, 8.43], [11.59, 5.37, 8.49], [1.03, 7.4, 8.97], [4.35, 1.26, 9.15], [11.68, 9.34, 9.73], [3.11, 3.17, 9.88], [1.51, 10.97, 10.31], [4.46, 4.98, 10.43], [0.03, 0.72, 11.19], [2.78, 6.97, 11.04], [4.62, 8.75, 11.74], [1.72, 2.64, 11.74], [2.95, 10.63, 12.43], [0.0, 4.53, 12.43], [4.43, 0.42, 13.26], [1.48, 6.52, 13.26], [2.95, 2.2, 13.72], [0.0, 8.29, 13.72], [1.26, 10.17, 14.36], [4.21, 4.08, 14.36], [0.0, 12.06, 15.01], [2.95, 5.96, 15.01], [1.48, 1.64, 15.47], [4.43, 7.74, 15.47], [0.0, 3.63, 16.3], [2.95, 9.72, 16.3], [4.64, 11.6, 16.95], [1.69, 5.51, 16.95], [2.95, 1.29, 17.59], [0.0, 7.39, 17.59], [4.43, 3.28, 18.42], [1.48, 9.37, 18.42], [2.95, 5.05, 18.88], [0.0, 11.15, 18.88], [1.26, 0.84, 19.53], [4.21, 6.93, 19.53], [0.0, 2.72, 20.17], [2.95, 8.82, 20.17], [1.48, 4.5, 20.63], [4.43, 10.59, 20.63], [0.0, 6.48, 21.46], [2.95, 0.38, 21.46], [4.64, 2.27, 22.11], [1.69, 8.36, 22.11], [2.95, 4.15, 22.75], [0.0, 10.24, 22.75], [4.43, 6.13, 23.59], [1.48, 0.03, 23.59], [2.95, 7.91, 24.05], [0.0, 1.81, 24.05], [1.26, 3.69, 24.69], [4.21, 9.79, 24.69], [0.0, 5.57, 25.34], [2.95, 11.67, 25.34], [1.48, 7.35, 25.8], [4.43, 1.26, 25.8], [0.0, 9.34, 26.63], [2.95, 3.24, 26.63], [4.59, 5.17, 27.22], [1.64, 11.24, 27.34], [3.14, 7.24, 27.69], [11.76, 0.97, 28.02], [4.55, 9.0, 28.92], [1.26, 3.2, 28.53], [2.94, 10.64, 29.26], [0.14, 5.11, 29.27], [1.48, 6.95, 29.59], [4.18, 0.49, 29.5], [10.74, 8.53, 31.1], [2.7, 2.18, 30.01], [1.98, 10.02, 31.56], [4.1, 3.14, 31.63], [11.2, 11.24, 30.84], [3.66, 5.85, 30.58], [1.07, 1.15, 31.23], [9.78, 5.14, 6.84], [9.17, 7.62, 7.66], [6.8, 1.24, 7.92], [10.37, 9.98, 7.83], [7.72, 3.89, 7.96], [8.74, 11.67, 8.43], [5.69, 5.37, 8.49], [6.93, 7.4, 8.97], [10.25, 1.26, 9.15], [5.78, 9.34, 9.73], [9.01, 3.17, 9.88], [7.41, 10.97, 10.31], [10.36, 4.98, 10.43], [5.93, 0.72, 11.19], [8.69, 6.97, 11.04], [10.52, 8.75, 11.74], [7.62, 2.64, 11.74], [8.85, 10.63, 12.43], [5.9, 4.53, 12.43], [10.33, 0.42, 13.26], [7.38, 6.52, 13.26], [8.85, 2.2, 13.72], [5.9, 8.29, 13.72], [7.16, 10.17, 14.36], [10.11, 4.08, 14.36], [5.9, 12.06, 15.01], [8.85, 5.96, 15.01], [7.38, 1.64, 15.47], [10.33, 7.74, 15.47], [5.9, 3.63, 16.3], [8.85, 9.72, 16.3], [10.54, 11.6, 16.95], [7.59, 5.51, 16.95], [8.85, 1.29, 17.59], [5.9, 7.39, 17.59], [10.33, 3.28, 18.42], [7.38, 9.37, 18.42], [8.85, 5.05, 18.88], [5.9, 11.15, 18.88], [7.16, 0.84, 19.53], [10.11, 6.93, 19.53], [5.9, 2.72, 20.17], [8.85, 8.82, 20.17], [7.38, 4.5, 20.63], [10.33, 10.59, 20.63], [5.9, 6.48, 21.46], [8.85, 0.38, 21.46], [10.54, 2.27, 22.11], [7.59, 8.36, 22.11], [8.85, 4.15, 22.75], [5.9, 10.24, 22.75], [10.33, 6.13, 23.59], [7.38, 0.03, 23.59], [8.85, 7.91, 24.05], [5.9, 1.81, 24.05], [7.16, 3.69, 24.69], [10.11, 9.79, 24.69], [5.9, 5.57, 25.34], [8.85, 11.67, 25.34], [7.38, 7.35, 25.8], [10.33, 1.26, 25.8], [5.9, 9.34, 26.63], [8.85, 3.24, 26.63], [10.51, 5.19, 27.35], [7.57, 11.14, 27.25], [9.04, 7.28, 27.74], [6.12, 1.0, 27.78], [10.58, 9.1, 28.82], [7.38, 3.18, 28.94], [8.72, 10.52, 29.29], [5.89, 5.03, 29.16], [7.06, 7.06, 29.49], [9.48, 0.6, 29.42], [5.51, 8.08, 31.04], [8.42, 3.51, 31.14], [6.09, 10.79, 31.15], [11.37, 5.07, 31.65], [6.3, 1.64, 31.01], [8.95, 6.38, 30.95], [8.94, 0.39, 31.81], [10.42, 0.89, 44.35], [11.67, 3.69, 44.36], [0.42, 10.82, 43.52], [0.41, 1.67, 42.66], [9.86, 2.9, 42.66], [9.86, 12.04, 41.66], [2.18, 2.29, 40.77], [1.01, 12.04, 40.77], [11.04, 2.29, 39.82], [8.67, 0.46, 38.87], [11.03, 11.43, 38.87], [1.59, 1.07, 37.92], [10.46, 1.06, 36.98], [11.61, 3.51, 36.99], [0.43, 10.81, 36.06], [0.41, 1.7, 35.09], [9.81, 2.92, 35.15], [9.93, 12.0, 34.23], [2.16, 2.39, 33.27], [1.03, 11.89, 33.27], [10.81, 2.39, 32.37], [0.98, 5.77, 44.35], [2.23, 8.57, 44.36], [2.78, 3.5, 43.52], [2.77, 6.55, 42.66], [0.42, 7.78, 42.66], [0.41, 4.72, 41.66], [4.54, 7.16, 40.77], [3.37, 4.73, 40.77], [1.59, 7.16, 39.82], [11.03, 5.34, 38.87], [1.59, 4.12, 38.87], [3.95, 5.95, 37.92], [0.98, 5.95, 37.0], [2.18, 8.38, 36.98], [2.78, 3.52, 36.07], [2.73, 6.58, 35.14], [0.37, 7.79, 35.11], [0.42, 4.73, 34.22], [4.53, 7.15, 33.12], [3.3, 4.83, 33.32], [1.46, 7.23, 32.28], [5.7, 3.33, 44.35], [6.95, 6.13, 44.36], [7.5, 1.06, 43.52], [7.5, 4.11, 42.66], [5.14, 5.34, 42.66], [5.14, 2.29, 41.66], [9.26, 4.73, 40.77], [8.09, 2.29, 40.77], [6.31, 4.73, 39.82], [3.95, 2.9, 38.87], [6.31, 1.68, 38.87], [8.67, 3.51, 37.92], [5.73, 3.5, 36.95], [6.91, 5.94, 36.94], [7.5, 1.06, 36.06], [7.47, 4.14, 35.06], [5.14, 5.34, 35.09], [5.13, 2.29, 34.12], [9.19, 4.83, 33.18], [7.95, 2.28, 33.26], [6.19, 4.92, 32.03], [8.06, 8.2, 44.35], [9.31, 11.01, 44.36], [9.86, 5.94, 43.52], [9.86, 8.99, 42.66], [7.5, 10.22, 42.66], [7.5, 7.16, 41.66], [11.62, 9.6, 40.77], [10.45, 7.17, 40.77], [8.68, 9.6, 39.82], [6.31, 7.78, 38.87], [8.67, 6.55, 38.87], [11.03, 8.38, 37.92], [8.08, 8.38, 36.94], [9.26, 10.81, 36.97], [9.85, 5.96, 36.02], [9.84, 8.99, 35.04], [7.48, 10.2, 35.08], [7.48, 7.17, 34.1], [11.64, 9.64, 33.15], [10.4, 7.11, 33.11], [8.48, 9.75, 32.18], [3.34, 10.64, 44.35], [4.59, 1.25, 44.36], [5.14, 8.38, 43.52], [5.13, 11.43, 42.66], [2.78, 0.46, 42.66], [2.77, 9.6, 41.66], [6.9, 12.04, 40.77], [5.73, 9.61, 40.77], [3.95, 12.04, 39.82], [1.59, 10.21, 38.87], [3.95, 8.99, 38.87], [6.31, 10.82, 37.92], [3.37, 10.83, 36.97], [4.53, 1.08, 36.96], [5.14, 8.37, 36.07], [5.11, 11.42, 35.09], [2.75, 0.48, 35.08], [2.81, 9.56, 34.19], [6.86, 12.08, 33.25], [5.65, 9.42, 33.24], [3.88, 12.02, 32.26]], "relaxed_positions_A": [[3.88, 5.14, 6.84], [3.27, 7.62, 7.66], [0.9, 1.24, 7.92], [4.47, 9.98, 7.83], [1.82, 3.89, 7.96], [2.84, 11.67, 8.43], [11.59, 5.37, 8.49], [1.03, 7.4, 8.97], [4.35, 1.26, 9.15], [11.68, 9.34, 9.73], [3.11, 3.17, 9.88], [1.51, 10.97, 10.31], [4.46, 4.98, 10.43], [0.03, 0.72, 11.19], [2.78, 6.97, 11.04], [4.62, 8.75, 11.74], [1.72, 2.64, 11.74], [2.95, 10.63, 12.43], [0.0, 4.53, 12.43], [4.43, 0.42, 13.26], [1.48, 6.52, 13.26], [2.95, 2.2, 13.72], [0.0, 8.29, 13.72], [1.26, 10.17, 14.36], [4.21, 4.08, 14.36], [0.0, 12.06, 15.01], [2.95, 5.96, 15.01], [1.48, 1.64, 15.47], [4.43, 7.74, 15.47], [0.0, 3.63, 16.3], [2.95, 9.72, 16.3], [4.64, 11.6, 16.95], [1.69, 5.51, 16.95], [2.95, 1.29, 17.59], [0.0, 7.39, 17.59], [4.43, 3.28, 18.42], [1.48, 9.37, 18.42], [2.95, 5.05, 18.88], [0.0, 11.15, 18.88], [1.26, 0.84, 19.53], [4.21, 6.93, 19.53], [0.0, 2.72, 20.17], [2.95, 8.82, 20.17], [1.48, 4.5, 20.63], [4.43, 10.59, 20.63], [0.0, 6.48, 21.46], [2.95, 0.38, 21.46], [4.64, 2.27, 22.11], [1.69, 8.36, 22.11], [2.95, 4.15, 22.75], [0.0, 10.24, 22.75], [4.43, 6.13, 23.59], [1.48, 0.03, 23.59], [2.95, 7.91, 24.05], [0.0, 1.81, 24.05], [1.26, 3.69, 24.69], [4.21, 9.79, 24.69], [0.0, 5.57, 25.34], [2.95, 11.67, 25.34], [1.48, 7.35, 25.8], [4.43, 1.26, 25.8], [0.0, 9.34, 26.63], [2.95, 3.24, 26.63], [4.64, 5.13, 27.27], [1.62, 11.27, 27.31], [3.18, 7.25, 27.62], [11.83, 1.05, 27.96], [4.6, 8.94, 28.91], [1.34, 3.24, 28.56], [2.97, 10.54, 29.17], [0.21, 5.15, 29.27], [1.41, 7.1, 29.58], [4.23, 0.37, 29.51], [10.96, 8.32, 31.01], [2.78, 2.14, 29.97], [2.08, 9.9, 31.61], [4.12, 3.06, 31.63], [11.3, 11.15, 30.76], [4.01, 6.68, 30.5], [1.2, 1.03, 31.22], [9.78, 5.14, 6.84], [9.17, 7.62, 7.66], [6.8, 1.24, 7.92], [10.37, 9.98, 7.83], [7.72, 3.89, 7.96], [8.74, 11.67, 8.43], [5.69, 5.37, 8.49], [6.93, 7.4, 8.97], [10.25, 1.26, 9.15], [5.78, 9.34, 9.73], [9.01, 3.17, 9.88], [7.41, 10.97, 10.31], [10.36, 4.98, 10.43], [5.93, 0.72, 11.19], [8.69, 6.97, 11.04], [10.52, 8.75, 11.74], [7.62, 2.64, 11.74], [8.85, 10.63, 12.43], [5.9, 4.53, 12.43], [10.33, 0.42, 13.26], [7.38, 6.52, 13.26], [8.85, 2.2, 13.72], [5.9, 8.29, 13.72], [7.16, 10.17, 14.36], [10.11, 4.08, 14.36], [5.9, 12.06, 15.01], [8.85, 5.96, 15.01], [7.38, 1.64, 15.47], [10.33, 7.74, 15.47], [5.9, 3.63, 16.3], [8.85, 9.72, 16.3], [10.54, 11.6, 16.95], [7.59, 5.51, 16.95], [8.85, 1.29, 17.59], [5.9, 7.39, 17.59], [10.33, 3.28, 18.42], [7.38, 9.37, 18.42], [8.85, 5.05, 18.88], [5.9, 11.15, 18.88], [7.16, 0.84, 19.53], [10.11, 6.93, 19.53], [5.9, 2.72, 20.17], [8.85, 8.82, 20.17], [7.38, 4.5, 20.63], [10.33, 10.59, 20.63], [5.9, 6.48, 21.46], [8.85, 0.38, 21.46], [10.54, 2.27, 22.11], [7.59, 8.36, 22.11], [8.85, 4.15, 22.75], [5.9, 10.24, 22.75], [10.33, 6.13, 23.59], [7.38, 0.03, 23.59], [8.85, 7.91, 24.05], [5.9, 1.81, 24.05], [7.16, 3.69, 24.69], [10.11, 9.79, 24.69], [5.9, 5.57, 25.34], [8.85, 11.67, 25.34], [7.38, 7.35, 25.8], [10.33, 1.26, 25.8], [5.9, 9.34, 26.63], [8.85, 3.24, 26.63], [10.54, 5.2, 27.35], [7.61, 11.17, 27.3], [9.09, 7.3, 27.74], [6.11, 1.01, 27.77], [10.55, 9.18, 28.85], [7.41, 3.15, 28.96], [8.78, 10.71, 29.37], [5.95, 5.03, 29.25], [7.04, 7.15, 29.36], [9.69, 0.8, 29.5], [6.5, 7.57, 31.71], [8.46, 3.41, 31.12], [6.09, 10.72, 31.16], [11.42, 4.97, 31.65], [6.31, 1.53, 31.0], [8.88, 6.31, 30.93], [8.92, 0.26, 31.85], [10.4, 0.81, 44.37], [11.66, 3.61, 44.38], [0.41, 10.74, 43.54], [0.4, 1.59, 42.68], [9.84, 2.82, 42.68], [9.84, 11.96, 41.68], [2.17, 2.21, 40.79], [1.0, 11.96, 40.79], [11.02, 2.21, 39.83], [8.66, 0.38, 38.88], [11.02, 11.35, 38.88], [1.58, 0.99, 37.93], [10.43, 0.98, 37.0], [11.6, 3.43, 37.0], [0.41, 10.72, 36.07], [0.37, 1.61, 35.09], [9.81, 2.82, 35.12], [9.91, 11.9, 34.26], [2.13, 2.36, 33.29], [0.97, 11.84, 33.3], [10.84, 2.22, 32.31], [0.96, 5.69, 44.37], [2.21, 8.49, 44.38], [2.77, 3.42, 43.54], [2.76, 6.47, 42.68], [0.4, 7.7, 42.68], [0.4, 4.64, 41.68], [4.53, 7.08, 40.79], [3.36, 4.65, 40.79], [1.58, 7.08, 39.83], [11.02, 5.26, 38.88], [1.58, 4.04, 38.88], [3.94, 5.87, 37.93], [0.97, 5.86, 37.01], [2.17, 8.3, 37.01], [2.76, 3.44, 36.06], [2.7, 6.51, 35.14], [0.36, 7.71, 35.09], [0.39, 4.63, 34.22], [4.53, 7.1, 33.24], [3.25, 4.76, 33.26], [1.49, 7.13, 32.32], [5.68, 3.25, 44.37], [6.93, 6.05, 44.38], [7.49, 0.98, 43.54], [7.48, 4.03, 42.68], [5.12, 5.26, 42.68], [5.12, 2.2, 41.68], [9.25, 4.64, 40.79], [8.08, 2.21, 40.79], [6.3, 4.65, 39.83], [3.94, 2.82, 38.88], [6.3, 1.6, 38.88], [8.66, 3.43, 37.93], [5.7, 3.43, 36.98], [6.89, 5.87, 36.98], [7.48, 0.97, 36.05], [7.47, 4.06, 35.08], [5.11, 5.28, 35.1], [5.11, 2.21, 34.16], [9.21, 4.71, 33.16], [7.97, 2.21, 33.26], [6.19, 4.77, 32.21], [8.04, 8.12, 44.37], [9.29, 10.93, 44.38], [9.85, 5.86, 43.54], [9.84, 8.91, 42.68], [7.48, 10.14, 42.68], [7.48, 7.08, 41.68], [11.61, 9.52, 40.79], [10.44, 7.09, 40.79], [8.66, 9.52, 39.83], [6.3, 7.69, 38.88], [8.66, 6.47, 38.88], [11.02, 8.3, 37.93], [8.08, 8.3, 36.98], [9.25, 10.73, 37.0], [9.85, 5.87, 36.02], [9.85, 8.91, 35.05], [7.46, 10.11, 35.08], [7.54, 7.07, 34.16], [11.6, 9.56, 33.11], [10.39, 7.05, 33.1], [8.55, 9.61, 32.19], [3.32, 10.56, 44.37], [4.57, 1.17, 44.38], [5.13, 8.3, 43.54], [5.12, 11.34, 42.68], [2.76, 0.38, 42.68], [2.76, 9.52, 41.68], [6.89, 11.96, 40.79], [5.72, 9.52, 40.79], [3.94, 11.96, 39.83], [1.58, 10.13, 38.88], [3.94, 8.91, 38.88], [6.3, 10.74, 37.93], [3.35, 10.76, 37.01], [4.52, 1.0, 36.98], [5.13, 8.29, 36.06], [5.1, 11.36, 35.09], [2.73, 0.4, 35.09], [2.75, 9.49, 34.25], [6.85, 11.98, 33.28], [5.6, 9.41, 33.26], [3.87, 11.99, 32.28]], "largest_force_eV_per_A": 0.073}, "notes_on_the_results": {"warnings": ["MgSiAs₂'s bare levels, and so the dipole, are those of its partly filled plane, and may be far from a real surface's. So may the line-up, where the crystals hardly bond.", "The joined cell has rearranged, moving an atom of As in MgSiAs₂ by 2.2 Å, and another search could end elsewhere.", "The crystals have begun to react or mix, and the values include that. These atoms have lost at least half of their shortest bonds to their own crystal, and are bonded to the other: 2 Si of MgSiAs₂ (from As to Mo) and 1 As of MgSiAs₂ (from Si to Mo)."]}, "run_times": ["structure search with the learned potential PET-MAD and D3 (265 atoms): 792 s on 16 vCPUs (Intel Xeon).", "r²SCAN+rVV10 potentials and edges of a bulk crystal in our DFT code (8 atoms): 14 s on 16 vCPUs (Intel Xeon).", "HSE06 band edges of a bulk crystal in our DFT code (8 atoms): 16 s on 16 vCPUs (AMD EPYC).", "r²SCAN+rVV10 relaxation of a slab in our DFT code, 7 runs (105 to 265 atoms): 338 to 3,963 s each on 16 vCPUs (AMD EPYC).", "r²SCAN+rVV10 single point of a slab in our DFT code, 3 runs (265 atoms): 522 to 1,078 s each on 60 vCPUs (AMD EPYC, Intel Xeon).", "r²SCAN+rVV10 single point of a slab in our DFT code, 4 runs (105 to 160 atoms): 124 to 265 s each on 16 vCPUs (AMD EPYC, Intel Xeon).", "r²SCAN+rVV10 relaxation of a slab in our DFT code (265 atoms): 1,333 s on 60 vCPUs (AMD EPYC).", "r²SCAN+rVV10 relaxation of a slab in our DFT code, with no result as it stopped with an error, 2 runs: 765 to 1,307 s each on 16 vCPUs (AMD EPYC, Intel Xeon)."]}